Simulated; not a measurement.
{"title": "Ordered monolayers of R–PO(OH)₂ (R = pentafluorophenyl) on bare Ir(111)", "method": "Plane-wave PAW DFT in VASP 6.6.1, at 0 K with no vibrations. rev-vdW-DF2 relaxed the structures, and r²SCAN+rVV10, optB88-vdW and BEEF-vdW are single points on those. The three vdW-DFs use VASP's recommended PAW datasets at 500 eV, and r²SCAN+rVV10 harder ones at 600 eV. The single points have real-space projectors, a dipole correction and on a metal a finer mesh of k-points than the relaxations. Smearing is Gaussian, of 0.15 eV on a metal and otherwise 0.03, and energies are extrapolated to none. At each density, rigid molecules with extended chains were packed from random starts, the learned potential PET-MAD-S with D3 relaxed and varied the best of those, and DFT relaxed the lowest few. The free molecule is the lowest of up to four conformers, with its chain extended. A second search on the potential began from the lowest arrangements of the heads and their protons that it had found with ethyl tails. Further searches started with a ring lying flat on the face, and at each density also with an upright molecule beside it. That one had to stay bound to the face.", "known_errors": "This kind of calculation missed our marks against measured monolayers, each of which was compared at its measured density, or else at the one with the lowest energy per molecule. For 33 layers the change of work function was off by 0.5 to 0.6 eV (69 to 87%, by the functional), mostly too negative, which is about as poor as guessing one value. Only 8 of those were measured from a clean face, and there rev-vdW-DF2 was off by 0.4 eV (56%). The tilts of 22 were off by 23° (109%), mostly too large. The thicknesses of 13 were off by 18%, and the densities of 18 by 19%, both mostly too small. The energies are unchecked. A second, harder search of 55 random layers found a packing over 0.1 eV lower for 3 of them, by up to 0.3 eV (16%). It moved their changes of work function, which depend strongly on the packing, by about 0.14 eV (12%) on average, and by up to 1.6 eV. Finer k-points moved 16 layers' energies by at most 0.02 eV (0.3% on average). The layer is a perfect crystal with at most three molecules in its cell, on a flat face. So small a cell can space the heads unevenly, which overstates a layer's crowding. A real layer has disordered chains, domains and pinholes, and may rebuild the face, as thiolates do on Cu, Ag and Au by binding adatoms. The search started from the stated form of the head, with acidic protons free to move, so another form may be lower. No barrier to forming the layer, or to its falling apart, was calculated. The energies leave out the entropy that a gas loses on binding, and any solvent, so they don't by themselves say which density forms. ", "face": {"name": "bare Ir(111)", "made": "The slab was cut from the bulk crystal, with 4 atomic layers. The lowest 2 are held at the bulk's places. It keeps the lattice constants of r²SCAN+rVV10, and was relaxed again in each layer's own cell."}, "molecule": {"formula": "C₆H₂F₅O₃P", "smiles": "OP(=O)(O)c1c(F)c(F)c(F)c(F)c1F", "R": "pentafluorophenyl"}, "equation": "R–PO(OH)₂ → RPO₃H* + ½ H₂", "notation": "* marks what is on the face, and a negative energy is downhill from the clean face and the gas. A tilt is from the face's normal, and the thickness runs from the clean face's highest atom to each molecule's highest, both other than H, and is averaged over the cell's molecules. The change of work function is that of the vacuum level over the face, against that under the slab.", "layers": [{"molecules_per_nm²": 3.93, "area_per_molecule_Å²": 25.5, "molecules_in_the_cell": 2, "k_points": "4×9", "energy_of_the_equation_per_molecule_eV": {"rev-vdW-DF2": -1.68, "r²SCAN+rVV10": -2.0, "optB88-vdW": -1.96}, "energy_per_area_in_rev-vdW-DF2_eV_per_nm²": -6.6, "change_of_work_function_eV": {"rev-vdW-DF2": -0.83, "r²SCAN+rVV10": -0.84, "optB88-vdW": -0.75, "BEEF-vdW": -0.61}, "work_function_of_the_clean_slab_eV": {"rev-vdW-DF2": 5.79, "r²SCAN+rVV10": 5.64, "optB88-vdW": 5.77, "BEEF-vdW": 5.71}, "tilt_of_each_tail_degrees": [13, 15], "thickness_Å": 8.6, "each_molecule's_bonds_to_the_face_Å": ["O–Ir 2.19, O–Ir 2.21", "O–Ir 2.17, O–Ir 2.22"], "packings_relaxed_with_the_potential": 236, "DFT's_other_packings_above_it_eV_per_molecule": [0.0, 0.04, 0.08, 0.09]}, {"molecules_per_nm²": 3.14, "area_per_molecule_Å²": 31.8, "molecules_in_the_cell": 2, "k_points": "3×9", "energy_of_the_equation_per_molecule_eV": {"rev-vdW-DF2": -1.6, "r²SCAN+rVV10": -1.94, "optB88-vdW": -1.83}, "energy_per_area_in_rev-vdW-DF2_eV_per_nm²": -5.0, "change_of_work_function_eV": {"rev-vdW-DF2": -0.91, "r²SCAN+rVV10": -0.93, "optB88-vdW": -0.84, "BEEF-vdW": -0.7}, "work_function_of_the_clean_slab_eV": {"rev-vdW-DF2": 5.78, "r²SCAN+rVV10": 5.64, "optB88-vdW": 5.77, "BEEF-vdW": 5.72}, "tilt_of_each_tail_degrees": [17, 4], "thickness_Å": 8.6, "each_molecule's_bonds_to_the_face_Å": ["O–Ir 2.13, O–Ir 2.21", "O–Ir 2.19, O–Ir 2.23, O–Ir 2.46"], "packings_relaxed_with_the_potential": 234, "DFT's_other_packings_above_it_eV_per_molecule": [0.03, 0.07, 0.14]}, {"molecules_per_nm²": 2.62, "area_per_molecule_Å²": 38.2, "molecules_in_the_cell": 2, "k_points": "5×5", "energy_of_the_equation_per_molecule_eV": {"rev-vdW-DF2": -1.84, "r²SCAN+rVV10": -2.25, "optB88-vdW": -1.85}, "energy_per_area_in_rev-vdW-DF2_eV_per_nm²": -4.8, "change_of_work_function_eV": {"rev-vdW-DF2": 0.42, "r²SCAN+rVV10": 0.48, "optB88-vdW": 0.5, "BEEF-vdW": 0.63}, "work_function_of_the_clean_slab_eV": {"rev-vdW-DF2": 5.78, "r²SCAN+rVV10": 5.63, "optB88-vdW": 5.77, "BEEF-vdW": 5.72}, "tilt_of_each_tail_degrees": [90, 27], "thickness_Å": 6.3, "each_molecule's_bonds_to_the_face_Å": ["O–Ir 2.10, O–Ir 2.10, C–Ir 2.13, C–Ir 2.13, C–Ir 2.14, C–Ir 2.15, C–Ir 2.17, C–Ir 2.17", "O–Ir 2.11, O–Ir 2.52"], "packings_relaxed_with_the_potential": 209, "doubts": ["Some of these results are doubtful; see the notes after them."], "notes_on_the_results": {"doubts": ["A ring has leant over, and binds the metal through its own carbons, so its values are unlike an upright layer's, which in BEEF-vdW is often the lower.", "A proton has passed between the cell's heads, which hold 0 and 2 acidic H, so the equation gives only their average form."]}}], "between_the_densities": {"molecules_per_nm²_with_the_lowest_energy_per_molecule": {"rev-vdW-DF2": 2.62, "r²SCAN+rVV10": 2.62, "optB88-vdW": 3.93, "BEEF-vdW": 3.93}, "one_density_is_within_0.05_eV_of_the_lowest_in_every_method": false, "energy_of_each_added_molecule_eV": {"from 2.62 to 3.14 per nm²": {"rev-vdW-DF2": -0.4, "r²SCAN+rVV10": -0.4, "optB88-vdW": -1.7, "BEEF-vdW": -2.2}, "from 3.14 to 3.93 per nm²": {"rev-vdW-DF2": -2.0, "r²SCAN+rVV10": -2.3, "optB88-vdW": -2.5, "BEEF-vdW": -1.8}}, "note": "An added molecule's energy is a small difference between two layers, which magnifies their errors several times."}, "structure_of_one_layer": {"molecules_per_nm²": 3.93, "cell_Å": [[-10.844, 0.0, 0.0], [0.0, -4.695, 0.0], [0.0, 0.0, 36.0]], "atoms_Å": ["Ir -2.71 -3.13 1.00 held", "Ir -1.36 -3.91 3.21 held", "Ir -0.00 -4.69 5.42", "Ir -9.50 -0.78 7.59", "Ir 0.00 -3.13 1.00 held", "Ir -9.49 -3.91 3.21 held", "Ir -8.12 -4.69 5.45", "Ir -6.75 -0.78 7.65", "Ir -1.36 -0.78 1.00 held", "Ir 0.00 -1.57 3.21 held", "Ir -9.49 -2.35 5.42", "Ir -8.14 -3.13 7.65", "Ir -8.13 -3.13 1.00 held", "Ir -6.78 -3.91 3.21 held", "Ir -5.43 -4.70 5.41", "Ir -4.08 -0.79 7.58", "Ir -9.49 -0.78 1.00 held", "Ir -8.13 -1.57 3.21 held", "Ir -6.78 -2.35 5.43", "Ir -5.41 -3.14 7.58", "Ir -5.42 -3.13 1.00 held", "Ir -4.07 -3.91 3.21 held", "Ir -2.71 -4.69 5.43", "Ir -1.35 -0.78 7.64", "Ir -6.78 -0.78 1.00 held", "Ir -5.42 -1.57 3.21 held", "Ir -4.06 -2.35 5.42", "Ir -2.75 -3.13 7.65", "Ir -4.07 -0.78 1.00 held", "Ir -2.71 -1.57 3.21 held", "Ir -1.36 -2.34 5.45", "Ir 0.01 -3.13 7.60", "O -1.27 -5.38 9.84", "P -1.60 -3.98 10.39", "O -2.83 -3.30 9.83", "O -0.29 -3.07 10.18", "C -1.78 -4.18 12.18", "C -1.00 -3.51 13.13", "F -0.12 -2.55 12.78", "C -1.09 -3.80 14.49", "F -0.32 -3.13 15.37", "C -1.98 -4.77 14.94", "F -2.08 -5.05 16.24", "C -2.79 -5.44 14.02", "F -3.66 -6.37 14.45", "C -2.69 -5.13 12.66", "F -3.50 -5.80 11.81", "H -0.52 -2.08 10.19", "O -6.63 -5.64 9.81", "P -7.84 -6.33 10.42", "O -8.20 -7.72 9.86", "O -9.14 -5.41 10.31", "C -7.52 -6.55 12.18", "C -6.56 -7.50 12.58", "F -5.84 -8.17 11.66", "C -6.33 -7.79 13.92", "F -5.41 -8.72 14.27", "C -7.03 -7.11 14.91", "F -6.80 -7.38 16.20", "C -7.97 -6.15 14.55", "F -8.64 -5.46 15.50", "C -8.20 -5.88 13.20", "F -9.11 -4.91 12.93", "H -8.91 -4.42 10.26"]}, "run_times": ["rev-vdW-DF2 relaxation of a molecule in VASP, with the learned potential PET-MAD-S choosing the steps, 3 runs (17 atoms): 539 to 805 s each on 32 vCPUs (AMD EPYC).", "single points of a molecule in VASP, in rev-vdW-DF2, optB88-vdW, BEEF-vdW (17 atoms): 425 s on 32 vCPUs (AMD EPYC).", "single points of a molecule in VASP, in r²SCAN+rVV10 (17 atoms): 292 s on 32 vCPUs (AMD EPYC).", "rev-vdW-DF2 relaxation of a molecule in VASP, with the learned potential PET-MAD-S choosing the steps (2 atoms): 160 s on 8 vCPUs (AMD EPYC).", "single points of a molecule in VASP, in rev-vdW-DF2, optB88-vdW, BEEF-vdW (2 atoms): 206 s on 8 vCPUs (AMD EPYC).", "single points of a molecule in VASP, in r²SCAN+rVV10 (2 atoms): 183 s on 8 vCPUs (AMD EPYC).", "search over packings with the learned potential PET-MAD-S and D3, 15 runs (56 to 80 atoms): 200 to 706 s each on 32 vCPUs (AMD EPYC, Intel Xeon).", "rev-vdW-DF2 relaxation in VASP, with the learned potential PET-MAD-S choosing the steps, 11 runs (64 to 80 atoms): 1,211 to 7,543 s each on 32 vCPUs (AMD EPYC, Intel Xeon).", "rev-vdW-DF2 relaxation in VASP, with the learned potential PET-MAD-S choosing the steps, 15 runs (24 to 48 atoms): 729 to 3,521 s each on 16 vCPUs (AMD EPYC, Intel Xeon).", "single points in VASP, in rev-vdW-DF2, optB88-vdW, BEEF-vdW, 6 runs (64 to 80 atoms): 2,933 to 5,034 s each on 32 vCPUs (AMD EPYC, Intel Xeon).", "single points in VASP, in rev-vdW-DF2, optB88-vdW, BEEF-vdW, 6 runs (32 to 48 atoms): 2,586 to 7,371 s each on 16 vCPUs (AMD EPYC, Intel Xeon).", "single points in VASP, in r²SCAN+rVV10, 6 runs (32 to 80 atoms): 5,211 to 12,141 s each on 32 vCPUs (AMD EPYC, Intel Xeon).", "single points in VASP, in rev-vdW-DF2, with spin, 3 runs (64 to 80 atoms): 1,086 to 1,923 s each on 32 vCPUs (AMD EPYC).", "search over packings with the learned potential PET-MAD-S and D3, 7 runs (36 to 40 atoms): 212 to 524 s each on 16 vCPUs (AMD EPYC, Intel Xeon)."]}